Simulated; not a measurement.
{"formula": "Na6IrO6", "space_group": "R-3", "property": "magnetic ground state among collinear orders", "method": {"name": "r²SCAN", "program": "dft", "known_error": "On insulators without a U in our tests, it told rightly whether a magnet has a net moment or is an antiferromagnet in 124 of 135, missed measured ordered moments by 0.4 μB on average, and gave an order to 9 of 22 that really have none. Its competing phases and elements may have used any of our builds. Put on one zero, their energies agreed within 0.13 meV per atom in nine of ten, but about one magnetic run in fifty ended in another state."}, "notes": ["The moments are spins alone, and a site's is that within a sphere whose radius is about 0.4 of its atom's shortest bond. That holds only a third to three quarters of a 4d or 5d ion's spin.", "The values with spin–orbit coupling rest on a further run, with no atom moved and the spins started along c. All the others leave it out.", "With spin–orbit coupling a gap in r²SCAN is usually too narrow, so it needn't be nearer the real one than the gap without.", "The magnetic orders were compared without spin–orbit coupling, which is strong on Ir, and can change which is lowest."], "caution": "Some of these results are doubtful; see the notes after them.", "structure": {"cell": {"a": 8.842, "c": 7.336}, "sites": [["Na", "18f", 0.0483, 0.2617, 0.6696], ["Ir", "3a", 0, 0, 0], ["O", "18f", 0.0448, 0.1982, 0.1567]], "relaxed_in": "r²SCAN", "starting_structure": "a guess, made by putting other elements into another crystal's structure, and relaxing or resizing it with learned potentials"}, "values": {"magnetic_order": "antiferromagnetic", "kind_of_order_is_decided_in_this_method": true, "net_moment_μB_per_formula_unit": 0.0, "site_moments_μB": {"Ir": [1.22, -1.22], "O": [0.16, -0.16]}, "with_spin_orbit": {"sizes_of_spin_moments_μB": {"Ir": 1.15, "O": 0.16}}, "without_it_on_the_same_k_points": {"sizes_of_spin_moments_μB": {"Ir": 1.22, "O": 0.16}}, "list_of_orders": [{"order": "the ground state's order (spins opposed in all of the Ir–Ir pairs at 5.66 Å)", "energy_meV_per_magnetic_atom": -24}, {"order": "spins opposed in 2/3 of the Ir–Ir pairs at 5.66 Å", "energy_meV_per_magnetic_atom": -16.0}, {"order": "spins opposed in half of the Ir–Ir pairs at 5.66 Å", "energy_meV_per_magnetic_atom": -13.1}, {"order": "spins opposed in 1/3 of the Ir–Ir pairs at 5.66 Å", "energy_meV_per_magnetic_atom": -9.4}, {"order": "parallel spins", "energy_meV_per_magnetic_atom": 0}]}, "ground_state": {"method": "r²SCAN", "program": "dft", "energy_above_hull_meV_per_atom": 0}, "notes_on_the_results": {"notes": ["By their coarse meshes of k-points, the list's energies can be several meV off.", "Spins are opposed in all of the Ir–Ir pairs at 5.66 Å and in none at 7.07 Å. The spins form alternating (001) layers, 2.4 Å apart.", "This is the lowest state found from six collinear starts. The list's distances and energies, per Ir, are from rougher runs with fewer k-points, on the structure relaxed from parallel spins. With the full k-points, and relaxed only where that promised a gain, this state lies 24 meV per Ir below parallel spins. Relaxing this order promised next to no gain, so its structure is the one to which the parallel start relaxed. The list leaves out the state without moments, which lies at +728.", "Without a U, the gap in r²SCAN of a compound with moments on an open d shell can be several times too narrow."]}}